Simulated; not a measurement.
{"formula": "FrTlPb", "space_group": "Cm", "property": "plasma frequency and Fermi velocity", "method": {"name": "r²SCAN", "program": "The DFT code and BoltzTraP2 26.3.1", "known_error": "In our tests on 28 metals, its plasma frequencies missed the measured ones by 13% in the median and were mostly too high, most of all in the magnets Fe and FeSn, at 1.7 and 2.6 times the measured."}, "notes": ["BoltzTraP2 interpolated the bands from 614 irreducible k-points. The sums over the Fermi surface are at 300 K, without spin–orbit coupling. The plasma frequency is Drude's, unscreened. All electrons are taken to have one mean free path λ, which isn't calculated. Correlations that make electrons heavier are left out.", "The remaining notes are on the crystal's structure and ground state.", "Nearly all the compounds of Fr from which the hull is built are copies of like elements' compounds, so a missing competing phase is likelier than usual."], "caution": "Some of these results are doubtful; see the notes after them.", "values": {"plasma_frequency_eV": 2.85, "rms_fermi_velocity_1e5_m_per_s": 6.05, "resistivity_times_mean_free_path_1e-16_ohm_m2": 38.4, "lowest_plasma_frequency_eV": 0.36, "highest_plasma_frequency_eV": 4.82, "resistivity_times_mean_free_path_along_best_axis_1e-16_ohm_m2": 13.6, "resistivity_times_mean_free_path_along_worst_axis_1e-16_ohm_m2": null}, "structure": {"cell": {"a": 16.729, "b": 4.563, "c": 8.356, "beta": 119.33}, "sites": [["Fr", "2a", 0, 0, 0], ["Fr", "2a", 0.3266, 0, 0.3262], ["Tl", "2a", 0.0488, 0, 0.551], ["Tl", "2a", 0.6623, 0, 0.4603], ["Pb", "2a", 0.2709, 0, 0.772], ["Pb", "2a", 0.6667, 0, 0.8567]], "relaxed_in": "r²SCAN", "starting_structure": "a guess, made by putting other elements into another crystal's structure, with its cell estimated from like compounds, by learned potentials and a fit to DFT's volumes"}, "ground_state": {"method": "r²SCAN", "program": "dft", "energy_above_hull_meV_per_atom": 9, "magnetic_order": "none"}, "notes_on_the_results": {"notes": ["The plasma frequency is 4.82 eV along b, 0.99 at 4° from c and 0.36 at 4° from the normal to the bc plane, with a root mean square of 2.85. On their own k-mesh, these sums have 0.39 states per eV and atom at the Fermi level.", "The resistivity times λ is 13.6 × 10⁻¹⁶ Ω m² along b, 269 at 4° from c and 1600 at 4° from the normal to the bc plane, with a harmonic mean of 38.4. A product of over 999 isn't given as a value, since it is only rough, and the k-mesh's noise can make it far too low.", "Its free electrons move almost only along one direction. Such a metal often opens a gap by a Peierls distortion, which needs a larger cell or less symmetry than the relaxation allows."]}, "run_times": {"this_property": ["r²SCAN single point with band energies, 5 runs (6 atoms, 200 k-points): from 11 s (bands at 85 k-points) to 89 s (bands at 614 k-points) on 16 vCPUs, summing to 4.0 min.", "BoltzTraP2, band interpolation and Boltzmann transport, 3 runs (6 atoms, 2 bands): from 2 s (85 irreducible k-points) to 3 s (614 irreducible k-points) on 4 vCPUs (Intel Xeon), summing to 7 s.", "Together these used 65 vCPU-minutes."]}}